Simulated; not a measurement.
{"formula": "SrIr6Ge3Si", "space_group": "P-6m2", "property": "plasma frequency and Fermi velocity", "method": {"name": "r²SCAN", "program": "The DFT code and BoltzTraP2 26.3.1", "known_error": "In our tests on 28 metals, its plasma frequencies missed the measured ones by 13% in the median and were mostly too high, most of all in the magnets Fe and FeSn, at 1.7 and 2.6 times the measured."}, "notes": ["BoltzTraP2 interpolated the bands from 273 irreducible k-points. The sums over the Fermi surface are at 300 K, without spin–orbit coupling. The plasma frequency is Drude's, unscreened. All electrons are taken to have one mean free path λ, which isn't calculated. Correlations that make electrons heavier are left out."], "structure": {"cell": {"a": 7.158, "c": 3.881}, "sites": [["Sr", "1a", 0, 0, 0], ["Ir", "3j", 0.5302, 0.4698, 0], ["Ir", "3k", 0.2047, 0.7953, 0.5], ["Ge", "3k", 0.8045, 0.1955, 0.5], ["Si", "1c", "1/3", "2/3", 0]], "relaxed_in": "r²SCAN", "starting_structure": "a guess, made by putting other elements into another crystal's structure, and relaxing or resizing it with learned potentials"}, "values": {"plasma_frequency_eV": 3.44, "rms_fermi_velocity_1e5_m_per_s": 4.91, "resistivity_times_mean_free_path_1e-16_ohm_m2": 21.4, "lowest_plasma_frequency_eV": 3.43, "highest_plasma_frequency_eV": 3.44, "resistivity_times_mean_free_path_along_best_axis_1e-16_ohm_m2": 21.1, "resistivity_times_mean_free_path_along_worst_axis_1e-16_ohm_m2": 22.2}, "ground_state": {"method": "r²SCAN", "program": "dft", "energy_above_hull_meV_per_atom": 0, "magnetic_order": "none"}, "notes_on_the_results": {"notes": ["The plasma frequency is 3.44 eV in the ab plane and 3.43 along c, with a root mean square of 3.44. On their own k-mesh, these sums have 0.29 states per eV and atom at the Fermi level.", "The resistivity times λ is 21.1 × 10⁻¹⁶ Ω m² in the ab plane and 22.2 along c, with a harmonic mean of 21.4."]}, "run_times": {"this_property": ["r²SCAN single point with band energies (11 atoms, 360 k-points, bands at 56 k-points): 30 s on 4 vCPUs (AMD EPYC).", "r²SCAN single point with band energies, 4 runs (11 atoms, 360 k-points): from 13 s (bands at 108 k-points) to 33 s (bands at 320 k-points) on 16 vCPUs (AMD EPYC), summing to 1.7 min.", "BoltzTraP2, band interpolation and Boltzmann transport, 3 runs (11 atoms): from 4 s (7 bands, 108 irreducible k-points) to 6 s (6 bands, 273 irreducible k-points) on 4 vCPUs (AMD EPYC), summing to 15 s.", "Together these used 30 vCPU-minutes."]}}